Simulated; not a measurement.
{"title": "Ordered monolayers of R–NH₂ (R = octadecyl) on bare AlN(10-10)", "method": "Plane-wave PAW DFT in VASP 6.6.1, at 0 K with no vibrations. rev-vdW-DF2 relaxed the structures, and r²SCAN+rVV10, optB88-vdW and BEEF-vdW are single points on those. The three vdW-DFs use VASP's recommended PAW datasets at 500 eV, and r²SCAN+rVV10 harder ones at 600 eV. The single points have real-space projectors, a dipole correction and on a metal a finer mesh of k-points than the relaxations. Smearing is Gaussian, of 0.15 eV on a metal and otherwise 0.03, and energies are extrapolated to none. At each density, rigid molecules with extended chains were packed from random starts, the learned potential PET-MAD-S with D3 relaxed and varied the best of those, and DFT relaxed the lowest few. The free molecule is the lowest of up to four conformers, with its chain extended. A second search on the potential began from the lowest arrangements of the heads and their protons that it had found with ethyl tails. Where a layer seemed to lie too high it had a further start, which was built from a like layer with another tail or on a like face, or came from a longer search on the potential.", "known_errors": "This kind of calculation missed our marks against measured monolayers, each of which was compared at its measured density, or else at the one with the lowest energy per molecule. For 33 layers the change of work function was off by 0.5 to 0.6 eV (69 to 87%, by the functional), mostly too negative, which is about as poor as guessing one value. Only 8 of those were measured from a clean face, and there rev-vdW-DF2 was off by 0.4 eV (56%). The tilts of 22 were off by 23° (109%), mostly too large. The thicknesses of 13 were off by 18%, and the densities of 18 by 19%, both mostly too small. The energies are unchecked. A second, harder search of 55 random layers found a packing over 0.1 eV lower for 3 of them, by up to 0.3 eV (16%). It moved their changes of work function, which depend strongly on the packing, by about 0.14 eV (12%) on average, and by up to 1.6 eV. Finer k-points moved 16 layers' energies by at most 0.02 eV (0.3% on average). The layer is a perfect crystal with at most three molecules in its cell, on a flat face. So small a cell can space the heads unevenly, which overstates a layer's crowding. A real layer has disordered chains, domains and pinholes, and may rebuild the face, as thiolates do on Cu, Ag and Au by binding adatoms. The search started from the stated form of the head, with acidic protons free to move, so another form may be lower. No barrier to forming the layer, or to its falling apart, was calculated. The energies leave out the entropy that a gas loses on binding, and any solvent, so they don't by themselves say which density forms. ", "face": {"name": "bare AlN(10-10)", "made": "The slab was cut from the bulk crystal, with 4 bilayers and a bare, relaxed back. The lowest 2 are held. It keeps the lattice constants of r²SCAN+rVV10, and was relaxed again in each layer's own cell."}, "molecule": {"formula": "C₁₈H₃₉N", "smiles": "NCCCCCCCCCCCCCCCCCC", "R": "octadecyl"}, "equation": "R–NH₂ → RNH₂*", "notation": "* marks what is on the face, and a negative energy is downhill from the clean face and the gas. A tilt is from the face's normal, and the thickness runs from the clean face's highest atom to each molecule's highest, both other than H, and is averaged over the cell's molecules. The change of work function is that of the vacuum level over the face, against that under the slab. It leaves out band bending.", "layers": [{"molecules_per_nm²": 4.32, "area_per_molecule_Å²": 23.2, "molecules_in_the_cell": 2, "k_points": "2×4", "energy_of_the_equation_per_molecule_eV": {"rev-vdW-DF2": -3.85, "r²SCAN+rVV10": -4.05, "optB88-vdW": -4.55, "BEEF-vdW": -3.22}, "energy_per_area_in_rev-vdW-DF2_eV_per_nm²": -16.6, "change_of_work_function_eV": {"rev-vdW-DF2": -0.51, "r²SCAN+rVV10": -0.43, "optB88-vdW": -0.49, "BEEF-vdW": -0.35}, "tilt_of_each_tail_degrees": [43, 43], "thickness_Å": 18.6, "gauche_bonds_within_the_cell's_tails": 0, "each_molecule's_bonds_to_the_face_Å": ["N–Al 1.83", "N–Al 1.85"], "packings_relaxed_with_the_potential": 240, "doubts": ["Some of these results are doubtful; see the notes after them."], "notes_on_the_results": {"doubts": ["Protons moved as it relaxed. In each cell the molecules have given 2 to the face, where by the equation they give none. The values are of the relaxed structure."]}}, {"molecules_per_nm²": 3.24, "area_per_molecule_Å²": 30.9, "molecules_in_the_cell": 1, "k_points": "3×4", "energy_of_the_equation_per_molecule_eV": {"rev-vdW-DF2": -3.89, "r²SCAN+rVV10": -4.02, "optB88-vdW": -4.55, "BEEF-vdW": -3.46}, "energy_per_area_in_rev-vdW-DF2_eV_per_nm²": -12.6, "change_of_work_function_eV": {"rev-vdW-DF2": -0.41, "r²SCAN+rVV10": -0.35, "optB88-vdW": -0.39, "BEEF-vdW": -0.28}, "tilt_of_each_tail_degrees": [54], "thickness_Å": 15.2, "gauche_bonds_within_the_cell's_tails": 0, "each_molecule's_bonds_to_the_face_Å": ["N–Al 1.84"], "packings_relaxed_with_the_potential": 239, "DFT's_other_packings_above_it_eV_per_molecule": [0.08, 0.1], "doubts": ["Some of these results are doubtful; see the notes after them."], "notes_on_the_results": {"doubts": ["Protons moved as it relaxed. In each cell the molecules have given 1 to the face, where by the equation they give none. The values are of the relaxed structure."]}}, {"molecules_per_nm²": 2.59, "area_per_molecule_Å²": 38.6, "molecules_in_the_cell": 2, "k_points": "2×2", "energy_of_the_equation_per_molecule_eV": {"rev-vdW-DF2": -3.93, "r²SCAN+rVV10": -4.05, "optB88-vdW": -4.56, "BEEF-vdW": -3.53}, "energy_per_area_in_rev-vdW-DF2_eV_per_nm²": -10.2, "change_of_work_function_eV": {"rev-vdW-DF2": -0.92, "r²SCAN+rVV10": -0.89, "optB88-vdW": -0.91, "BEEF-vdW": -0.83}, "tilt_of_each_tail_degrees": [62, 62], "thickness_Å": 12.6, "gauche_bonds_within_the_cell's_tails": 0, "each_molecule's_bonds_to_the_face_Å": ["N–Al 2.06, N–Al 2.07", "N–Al 1.85"], "packings_relaxed_with_the_potential": 236, "DFT's_other_packings_above_it_eV_per_molecule": [0.2], "doubts": ["Some of these results are doubtful; see the notes after them."], "notes_on_the_results": {"doubts": ["Protons moved as it relaxed. In each cell the molecules have given 2 to the face, where by the equation they give none. The values are of the relaxed structure."]}}], "between_the_densities": {"molecules_per_nm²_with_the_lowest_energy_per_molecule": {"rev-vdW-DF2": 2.59, "r²SCAN+rVV10": 4.32, "optB88-vdW": 2.59, "BEEF-vdW": 2.59}, "one_density_is_within_0.05_eV_of_the_lowest_in_every_method": true, "energy_of_each_added_molecule_eV": {"from 2.59 to 3.24 per nm²": {"rev-vdW-DF2": -3.7, "r²SCAN+rVV10": -3.9, "optB88-vdW": -4.5, "BEEF-vdW": -3.2}, "from 3.24 to 4.32 per nm²": {"rev-vdW-DF2": -3.7, "r²SCAN+rVV10": -4.1, "optB88-vdW": -4.6, "BEEF-vdW": -2.5}}, "note": "An added molecule's energy is a small difference between two layers, which magnifies their errors several times."}, "structure_of_one_layer": {"molecules_per_nm²": 4.32, "cell_Å": [[8.213, 4.386, 0.0], [-2.343, 4.386, 0.0], [0.0, 0.0, 54.0]], "atoms_Å": ["Al 4.04 2.31 1.20 held", "N 3.22 3.86 1.00 held", "Al 4.31 5.10 1.76 held", "N 3.42 6.78 1.84 held", "Al 5.47 2.94 3.68 held", "N 4.58 4.61 3.64 held", "Al 5.67 5.85 4.51 held", "N 4.78 7.53 4.53 held", "Al 6.84 3.67 6.34", "N 5.96 5.35 6.33", "Al -1.18 2.20 7.27", "N -2.07 3.88 7.25", "Al -2.35 4.41 9.04", "N -0.92 1.68 9.10", "Al 0.20 2.92 10.00", "N -0.68 4.59 9.88", "Al 6.78 3.77 1.20 held", "N 5.96 5.32 1.00 held", "Al -1.16 2.18 1.76 held", "N -2.06 3.85 1.84 held", "Al -0.01 0.02 3.68 held", "N -0.90 1.68 3.64 held", "Al 0.20 2.93 4.51 held", "N -0.70 4.60 4.53 held", "Al 1.36 0.74 6.35", "N 0.46 2.41 6.34", "Al 1.55 3.66 7.22", "N 0.66 5.34 7.24", "Al 0.43 5.88 9.07", "N 1.83 3.14 9.04", "Al 2.89 4.50 9.73", "N 2.05 6.07 9.91", "Al 1.31 0.85 1.20 held", "N 0.48 2.39 1.00 held", "Al 1.58 3.64 1.76 held", "N 0.68 5.31 1.84 held", "Al 2.73 1.48 3.68 held", "N 1.84 3.15 3.64 held", "Al 2.93 4.39 4.51 held", "N 2.04 6.07 4.53 held", "Al 4.10 2.20 6.35", "N 3.20 3.88 6.33", "Al 4.31 5.13 7.21", "N 3.42 6.80 7.23", "Al 3.10 7.29 9.06", "N 4.59 4.59 9.02", "Al 5.64 5.81 10.03", "N 4.80 7.50 9.90", "N 0.61 2.42 11.70", "C 1.52 3.11 12.61", "C 2.56 2.19 13.25", "C 3.32 2.84 14.40", "C 4.33 1.90 15.05", "C 4.99 2.48 16.30", "C 6.00 1.54 16.95", "C 6.66 2.11 18.20", "C 7.68 1.17 18.83", "C 8.35 1.74 20.08", "C 9.38 0.80 20.70", "C 10.05 1.37 21.95", "C 11.08 0.43 22.57", "C 11.75 1.00 23.82", "C 12.78 0.06 24.45", "C 13.43 0.64 25.71", "C 14.45 -0.31 26.35", "C 15.07 0.26 27.63", "C 16.09 -0.69 28.27", "H 1.49 0.61 10.82", "H -0.00 1.81 12.23", "H 0.98 3.66 13.41", "H 2.05 3.93 12.05", "H 2.02 1.30 13.64", "H 3.25 1.83 12.47", "H 2.60 3.19 15.17", "H 3.84 3.76 14.05", "H 5.11 1.62 14.31", "H 3.83 0.95 15.32", "H 4.21 2.74 17.04", "H 5.49 3.44 16.05", "H 6.79 1.28 16.21", "H 5.51 0.58 17.20", "H 5.88 2.36 18.95", "H 7.15 3.07 17.95", "H 7.19 0.21 19.09", "H 8.46 0.91 18.08", "H 8.84 2.70 19.83", "H 7.58 1.99 20.83", "H 8.89 -0.16 20.96", "H 10.15 0.55 19.95", "H 10.54 2.33 21.70", "H 9.27 1.61 22.71", "H 11.86 0.19 21.82", "H 10.59 -0.53 22.82", "H 10.97 1.24 24.57", "H 12.23 1.97 23.58", "H 13.56 -0.17 23.70", "H 12.29 -0.90 24.69", "H 13.92 1.60 25.46", "H 12.64 0.88 26.44", "H 15.25 -0.54 25.62", "H 13.96 -1.27 26.58", "H 15.55 1.23 27.40", "H 14.27 0.48 28.36", "H 16.90 -0.92 27.56", "H 15.62 -1.64 28.55", "H 16.54 -0.25 29.17", "N 5.52 5.09 11.72", "C 5.95 5.55 13.04", "C 6.98 4.62 13.69", "C 7.61 5.17 14.97", "C 8.65 4.22 15.58", "C 9.35 4.78 16.82", "C 10.38 3.83 17.43", "C 11.06 4.39 18.67", "C 12.08 3.44 19.30", "C 12.75 4.01 20.55", "C 13.78 3.06 21.17", "C 14.45 3.64 22.42", "C 15.48 2.70 23.05", "C 16.15 3.28 24.30", "C 17.17 2.34 24.94", "C 17.83 2.92 26.19", "C 18.85 1.99 26.84", "C 19.50 2.58 28.09", "C 20.51 1.65 28.75", "H 6.92 3.47 10.85", "H 5.15 4.14 11.79", "H 5.09 5.66 13.74", "H 6.37 6.57 12.94", "H 6.50 3.65 13.90", "H 7.78 4.40 12.96", "H 6.83 5.38 15.72", "H 8.09 6.14 14.76", "H 9.41 3.97 14.81", "H 8.16 3.26 15.84", "H 8.59 5.04 17.59", "H 9.84 5.74 16.56", "H 11.15 3.59 16.67", "H 9.89 2.87 17.68", "H 10.29 4.65 19.43", "H 11.56 5.35 18.42", "H 11.59 2.48 19.54", "H 12.86 3.19 18.54", "H 13.24 4.97 20.30", "H 11.98 4.25 21.30", "H 13.29 2.10 21.43", "H 14.56 2.82 20.42", "H 14.94 4.60 22.17", "H 13.68 3.88 23.18", "H 16.26 2.45 22.30", "H 14.99 1.74 23.31", "H 15.37 3.53 25.05", "H 16.64 4.23 24.04", "H 17.95 2.08 24.20", "H 16.68 1.38 25.20", "H 18.32 3.88 25.93", "H 17.05 3.18 26.93", "H 19.63 1.73 26.11", "H 18.35 1.03 27.11", "H 19.99 3.54 27.82", "H 18.71 2.85 28.82", "H 21.31 1.38 28.05", "H 20.03 0.71 29.07", "H 20.98 2.11 29.63"]}, "run_times": ["rev-vdW-DF2 relaxation of a molecule in VASP, with the learned potential PET-MAD-S choosing the steps, 2 runs (58 atoms): 467 to 495 s each on 32 vCPUs (AMD EPYC).", "single points of a molecule in VASP, in rev-vdW-DF2, optB88-vdW, BEEF-vdW (58 atoms): 461 s on 32 vCPUs (AMD EPYC).", "single points of a molecule in VASP, in r²SCAN+rVV10 (58 atoms): 605 s on 32 vCPUs (AMD EPYC).", "search over packings with the learned potential PET-MAD-S and D3, 12 runs (68 to 196 atoms): 303 to 1,040 s each on 32 vCPUs (AMD EPYC, Intel Xeon).", "rev-vdW-DF2 relaxation in VASP, with the learned potential PET-MAD-S choosing the steps, 8 runs (80 to 196 atoms): 692 to 2,380 s each on 32 vCPUs (AMD EPYC, Intel Xeon).", "rev-vdW-DF2 relaxation in VASP, with the learned potential PET-MAD-S choosing the steps, 4 runs (32 to 48 atoms): 532 to 1,215 s each on 16 vCPUs (AMD EPYC, Intel Xeon).", "single points in VASP, in rev-vdW-DF2, optB88-vdW, BEEF-vdW, 4 runs (80 to 196 atoms): 536 to 1,511 s each on 32 vCPUs (AMD EPYC, Intel Xeon).", "single points in VASP, in r²SCAN+rVV10, 6 runs (32 to 196 atoms): 480 to 2,004 s each on 32 vCPUs (AMD EPYC, Intel Xeon).", "single points in VASP, in rev-vdW-DF2, with spin, 3 runs (90 to 196 atoms): 374 to 1,076 s each on 32 vCPUs (AMD EPYC, Intel Xeon).", "single points in VASP, in rev-vdW-DF2, optB88-vdW, BEEF-vdW, 2 runs (32 to 48 atoms): 524 to 751 s each on 16 vCPUs (AMD EPYC, Intel Xeon).", "search over packings with the learned potential PET-MAD-S and D3, 6 runs (42 to 90 atoms): 152 to 856 s each on 16 vCPUs (AMD EPYC, Intel Xeon)."]}